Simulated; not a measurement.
{"reaction": "W((CH3)3CN)2(N(CH3)2)2 + SiH2Cl2 → W(SiH2ClNC(CH3)3)((CH3)3CN)(N(CH3)2)2Cl", "what": "Addition in the gas: the Si–Cl bond of SiH2Cl2 adds across W=(CH3)3CN, with Cl going to W.", "abbreviations": {"(CH3)3CN": "tert-butylimido, bound by N"}, "about": "One reaction of two uncharged molecules in the gas. The first is a precursor for atomic layer or chemical vapour deposition, a fragment of one or the product of its earlier exchanges, and the other a co-reactant, etchant, by-product or radical that it may meet. Such reactions run where doses overlap, and are only analogues of those on a surface. The reaction was listed by rule, so the same pair may react faster in another way, and its molecules may never have been made. Each is taken as a monomer, though some, such as BH3 and many of Al's, dimerise. Formulas show which atoms are joined, and no multiple bonds.", "method": {"program": "PySCF 2.15.1, in Gaussian basis sets with density fitting. Elements beyond Kr have scalar-relativistic core potentials, and lighter ones no relativity.", "search": "The learned potential OrbMol-v2 searched each molecule's shapes, conformers and spins. It sought the path from random guesses with the bonds half made, and by drawing the free molecules together, and followed each saddle down on both sides. Isomers of one complex are taken to interconvert freely.", "structures": "The lowest few forms of each molecule and the lowest path's saddles were relaxed in ωB97X-D3(BJ), in def2-TZVP with def2-SVP on C and H. So were that path's intermediates, and the reactants' complex and the deepest one where the potential binds them by over 34 kJ/mol, in one whole spin. That functional also gave the harmonic vibrations (by finite differences), the dipoles, the Mayer bond orders and the Hirshfeld charges, whose free atoms are spherical, spin-restricted Hartree–Fock ones.", "energies": "Single points on those structures in def2-TZVPD, with no counterpoise correction. ωB97M-V is the main method, and each molecule has the spin that is lowest in it. Open shells are unrestricted, and so is a singlet saddle, pair's complex or molecule with a partly filled d shell, where ωB97X-D3(BJ) finds that lower. Those states were tested for stability only in that functional, from which the others start. The d⁰ molecules of Cr, Ru and Os were tested too, unless a doubt says otherwise, but are taken as open shells only where all four functionals prefer that by 8 kJ/mol or more, since exact exchange favours it. Other singlet molecules are restricted and untested. r²SCAN has no exact exchange, and usually puts barriers too low. Spin–orbit coupling is left out, but for the levels of free O, OH and halogen atoms, which are from separate first-order PBE0 runs in our DFT code.", "thermal_terms": "Ideal gases at 1 bar, of rigid rotors with unscaled harmonic vibrations, each in one conformer. The entropy of modes under about 100 cm⁻¹ is damped by Grimme's formula. All the methods share these terms.", "rates": "Transition-state theory from the free reactants over each saddle, with Eckart's tunnelling. That is in series with their meeting, as hard spheres 5 Å across, and with the products' parting, by detailed balance with such a meeting (or for a single product, with its falling apart at kT/h). They're forward rates, in the limit of high pressure, with any complex in a steady state. An error of 10 kJ/mol changes one eightfold at 300 °C. The shared entropies' error can be tenfold too, and isn't in the spread."}, "known_errors": ["Against measurements on small molecules, ωB97M-V missed three of our five marks. Its reaction enthalpies are off by 7 kJ/mol on average (8%) in 27 cases with no transition metal, which passed, and by 20 (24%) in 14 with one, which missed. Its 16 rates of abstraction are off threefold on average, which passed. Its 12 other rates are off twentyfold, and their changes between like cases by 106%, which missed. The worst are its only two of transition metals: Ti(NMe2)4 with NH3 is ten million times too slow, for no known reason, and Fe(CO)4 with H2, which changes spin, 20,000 times too fast. Its 20 activation energies are off by 7 kJ/mol (42%), which missed. In that order CCSD(T), which lacks that Ti case, is off by 6%, 16%, elevenfold, eightfold and 21%. Four more cases have no calculated rate. Nearly all the rates are of silanes and germanes, and none is of Mo, W, Ru, Rh or Ir, nor of an exchange between centres, a silylation, an addition to an oxo or a transfer of O.", "In 47 random cases with a rate, most of them small, a separate search from other random starts gave one over ten times higher in 1 (2%), by 300,000 times, and over ten times lower in 2.", "DFT refines only the potential's lowest saddle for a stage, unless that fails. "], "molecules": {"W((CH3)3CN)2(N(CH3)2)2": {"spin": "singlet", "charges_e": ["W +0.65"], "dipole_D": 0.29, "symmetry_number": 2}, "SiH2Cl2": {"spin": "singlet", "reacting_bonds": ["Si–Cl 2.04 Å, order 1.18"], "charges_e": ["Si +0.35"], "dipole_D": 1.23, "symmetry_number": 2}, "W(SiH2ClNC(CH3)3)((CH3)3CN)(N(CH3)2)2Cl": {"spin": "singlet", "reacting_bonds": ["W–Cl 2.45 Å, order 0.86", "Si–N 1.71 Å, order 1.10"], "charges_e": ["W +0.67", "Si +0.34"], "dipole_D": 3.98, "symmetry_number": 1}}, "the_parted_bond_in_the_product": "Si–Cl 3.75 Å, order 0.00", "reaction_enthalpy_at_298_K_kJ_mol": {"ωB97M-V": -64.5, "PW6B95-D3(BJ)": -73.6, "PBE0-D3(BJ)": -62.7, "r²SCAN-D4": -61.8, "range": "11.8 kJ/mol, 18% of their mean size", "signs": "agree"}, "of_which_zero_point_kJ_mol": 13.0, "reaction_entropy_at_298_K_J_mol_K": -222.1, "ωB97M-V_reaction_free_energy_at_1_bar_kJ_mol": {"100 °C": 17.9, "200 °C": 39.3, "300 °C": 60.3, "400 °C": 81.1}, "paths": [{"whole_spin": "singlet", "tries": 272, "path": "The lowest found. A lower one may exist.", "stages": [{"saddle_between": "the reactants' complex and the product, by descents in DFT", "imaginary_mode_cm-1": "69i", "enthalpy_over_the_free_reactants_at_298_K_kJ_mol": {"ωB97M-V": 21.4, "PW6B95-D3(BJ)": 8.9, "PBE0-D3(BJ)": 22.1, "r²SCAN-D4": 25.0, "range": "16.1 kJ/mol, 83% of their mean size", "signs": "agree"}, "of_which_zero_point_kJ_mol": 11.8, "entropy_at_298_K_J_mol_K": -224.4, "parting": ["Si–Cl 2.43 Å, order 0.59"], "forming": ["W–Cl 3.19 Å, order 0.28", "Si–N 1.79 Å, order 0.87"], "charge_on_the_first_reactants_atoms_e": 0.46, "structure_Å": "W 0.00 0.00 0.00; C -3.41 0.35 1.72; H -4.19 0.15 0.97; H -2.93 -0.61 1.96; H -3.90 0.75 2.62; C -2.38 1.37 1.21; C -1.34 1.58 2.32; H -1.84 1.94 3.23; H -0.57 2.32 2.03; H -0.85 0.63 2.59; C -3.06 2.71 0.91; H -3.85 2.59 0.15; H -3.52 3.10 1.83; H -2.34 3.44 0.52; N -1.69 0.87 -0.02; C -0.13 -2.18 -3.39; H -1.17 -1.85 -3.47; H 0.23 -2.50 -4.38; H -0.10 -3.03 -2.70; C 0.76 -1.04 -2.87; C 0.71 0.18 -3.80; H -0.31 0.57 -3.87; H 1.36 0.99 -3.41; H 1.07 -0.09 -4.80; C 2.21 -1.53 -2.69; H 2.25 -2.36 -1.98; H 2.61 -1.87 -3.65; H 2.85 -0.71 -2.32; N 0.28 -0.63 -1.57; C 0.91 -1.18 2.60; H 1.13 -0.12 2.77; H 0.14 -1.51 3.32; H 1.84 -1.75 2.82; N 0.50 -1.42 1.22; C 0.43 -2.84 0.90; H -0.30 -3.35 1.56; H 1.42 -3.32 1.04; H 0.09 -2.98 -0.13; C 1.10 2.79 0.00; H 1.56 3.43 0.78; H 1.57 3.05 -0.97; H 0.03 3.01 -0.08; N 1.32 1.38 0.31; C 2.73 1.02 0.27; H 3.17 1.21 -0.73; H 3.30 1.61 1.01; H 2.87 -0.05 0.50; Cl -2.57 -1.79 -0.63; Si -2.67 0.49 -1.48; H -2.11 -0.13 -2.67; H -4.12 0.51 -1.26; Cl -2.48 2.49 -2.36"}], "lowest_complexes_found": [{"what": "the reactants' complex", "enthalpy_over_the_free_reactants_at_298_K_kJ_mol": {"ωB97M-V": -24.4, "PW6B95-D3(BJ)": -28.6, "PBE0-D3(BJ)": -23.3, "r²SCAN-D4": -17.3, "range": "11.3 kJ/mol, 48% of their mean size", "signs": "agree"}, "entropy_at_298_K_J_mol_K": -209.5, "parting": ["Si–Cl 2.12 Å, order 0.92"], "forming": ["W–Cl 2.95 Å, order 0.24", "Si–N 3.52 Å, order 0.00"], "other_bonds_between_the_two": ["N–Si 2.02 Å, order 0.60"], "charge_on_the_first_reactants_atoms_e": 0.24}]}], "rates": {"°C": [100, 200, 300, 400], "log10_rate_constant_cm3_per_molecule_and_s": {"ωB97M-V": [-21.1, -20.2, -19.6, -19.1], "PW6B95-D3(BJ)": [-19.3, -18.8, -18.4, -18.1], "PBE0-D3(BJ)": [-21.2, -20.3, -19.6, -19.1], "r²SCAN-D4": [-21.6, -20.6, -19.9, -19.4], "range": [2.3, 1.8, 1.5, 1.3]}, "ωB97M-V_log10_chance_per_collision": [-11.5, -10.6, -10.0, -9.6], "ωB97M-V_limited_at_300_°C_by": "a saddle", "ωB97M-V_tunnelling_factor_at_the_highest_saddle": [1.0, 1.0, 1.0, 1.0]}, "doubts": ["A single product has to lose its energy in collisions, so at a reactor's low pressure the rate can be far lower, or the product may fall apart in another way."], "run_times": ["search over shapes, conformers and spins, with the learned potential OrbMol-v2, 2 runs (47 to 52 atoms): 465 to 702 s each on 16 vCPUs (AMD EPYC).", "ωB97X-D3(BJ) relaxations and vibrations, and single points in four functionals, in PySCF, 2 runs (47 to 52 atoms): 10,201 to 28,200 s each on 32 vCPUs (AMD EPYC).", "search over shapes, conformers and spins, with the learned potential OrbMol-v2 (5 atoms): 13 s on 4 vCPUs (Intel Xeon).", "ωB97X-D3(BJ) relaxations and vibrations, and single points in four functionals, in PySCF (5 atoms): 66 s on 4 vCPUs (AMD EPYC).", "search for a reaction's path, with the learned potential OrbMol-v2 (52 atoms): 10,174 s on 16 vCPUs (AMD EPYC).", "ωB97X-D3(BJ) saddle search and vibrations, and single points in four functionals, in PySCF (52 atoms): 36,606 s on 32 vCPUs (AMD EPYC).", "ωB97X-D3(BJ) relaxation of a complex, its vibrations, and single points in four functionals, in PySCF (52 atoms): 24,746 s on 32 vCPUs (AMD EPYC).", "search for a reaction's path, with the learned potential OrbMol-v2 (52 atoms): 5,031 s on 32 vCPUs (AMD EPYC)."]}